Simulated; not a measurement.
{"series": "Reactions of GaF3 in the gas: insertion at Ga–F", "what_changes": "the other molecule", "about": "These values are gathered from the members' own records, and the series may have further members that aren't given here. A pair of members is compared in the methods that have both. The methods disagree on it if two put it in opposite orders, each by more than any stated margin, and it's otherwise too close to tell if one is within that margin. Signs are counted likewise. A percentage is null where the mean size is within the margin. Agreement between methods doesn't show that they're right.", "quantities": [{"quantity": "the reaction's enthalpy at 298 K, in kJ/mol", "methods_and_checks": ["Single points in def2-TZVPD in PySCF, on ωB97X-D3(BJ) structures (or in a few cases ωB97X-V's) that the learned potential OrbMol-v2 proposed, with harmonic thermal terms. Each is one reaction of free molecules in the gas, which was listed by rule, and the pair may react faster in another way. Against measurements on small molecules, ωB97M-V missed three of our five marks. Its reaction enthalpies are off by 7 kJ/mol on average (8%) in 27 cases with no transition metal, which passed, and by 20 (24%) in 14 with one, which missed. Its 16 rates of abstraction are off threefold on average, which passed. Its 12 other rates are off twentyfold, and their changes between like cases by 106%, which missed. The worst are its only two of transition metals: Ti(NMe2)4 with NH3 is ten million times too slow, for no known reason, and Fe(CO)4 with H2, which changes spin, 20,000 times too fast. Its 20 activation energies are off by 7 kJ/mol (42%), which missed. In that order CCSD(T), which lacks that Ti case, is off by 6%, 16%, elevenfold, eightfold and 21%. Four more cases have no calculated rate. Nearly all the rates are of silanes and germanes, and none is of Mo, W, Ru, Rh or Ir, nor of an exchange between centres, a silylation, an addition to an oxo or a transfer of O."], "members": [{"member": "GaF3 + GeH2 → Ga(GeH2F)F2", "note": "Its own record has doubts.", "ωB97M-V": -185.0, "PW6B95-D3(BJ)": -190.2, "PBE0-D3(BJ)": -201.8, "r²SCAN-D4": -206.4}, {"member": "GaF3 + SiCl2 → Ga(SiCl2F)F2", "note": "Its own record has doubts.", "ωB97M-V": -224.1, "PW6B95-D3(BJ)": -229.6, "PBE0-D3(BJ)": -240.6, "r²SCAN-D4": -246.9}, {"member": "GaF3 + SiF2 → Ga(SiF3)F2", "note": "Its own record has doubts.", "ωB97M-V": -221.1, "PW6B95-D3(BJ)": -230.4, "PBE0-D3(BJ)": -241.8, "r²SCAN-D4": -251.1}, {"member": "GaF3 + SiH2 → Ga(SiH2F)F2", "note": "Its own record has doubts.", "ωB97M-V": -304.3, "PW6B95-D3(BJ)": -315.0, "PBE0-D3(BJ)": -322.4, "r²SCAN-D4": -329.6}, {"member": "GaF3 + SiHCl → Ga(SiHClF)F2", "note": "Its own record has doubts.", "ωB97M-V": -270.4, "PW6B95-D3(BJ)": -278.0, "PBE0-D3(BJ)": -287.4, "r²SCAN-D4": -294.5}], "agreement": {"margin": 4.0, "all methods": {"on_each_member's_sign": {"agree": 5, "disagree": 0}, "on_each_pair's_order": {"agree": 9, "disagree": 0, "too_close_to_tell": 1}}, "PW6B95-D3(BJ) against ωB97M-V": {"on_each_member's_sign": {"agree": 5, "disagree": 0}, "on_each_pair's_order": {"agree": 9, "disagree": 0, "too_close_to_tell": 1}, "mean_difference": -7.66, "mean_absolute_difference_as_percent_of_the_mean_size": 3.2, "mean_absolute_difference_in_changes_between_members_as_percent_of_their_mean_size": 5.1}, "PBE0-D3(BJ) against ωB97M-V": {"on_each_member's_sign": {"agree": 5, "disagree": 0}, "on_each_pair's_order": {"agree": 9, "disagree": 0, "too_close_to_tell": 1}, "mean_difference": -17.8, "mean_absolute_difference_as_percent_of_the_mean_size": 7.4, "mean_absolute_difference_in_changes_between_members_as_percent_of_their_mean_size": 3.4}, "r²SCAN-D4 against ωB97M-V": {"on_each_member's_sign": {"agree": 5, "disagree": 0}, "on_each_pair's_order": {"agree": 9, "disagree": 0, "too_close_to_tell": 1}, "mean_difference": -24.7, "mean_absolute_difference_as_percent_of_the_mean_size": 10.3, "mean_absolute_difference_in_changes_between_members_as_percent_of_their_mean_size": 6.8}}}]}